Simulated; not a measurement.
{"series": "The ideal strength of bcc crystals in shear on (1 1 0) along [1 -1 0]", "what_changes": "the crystal", "about": "These values are gathered from the members' own records, and the series may have further members that aren't given here. A pair of members is compared in the methods that have both. The methods disagree on it if two put it in opposite orders, each by more than any stated margin, and it's otherwise too close to tell if one is within that margin. Signs are counted likewise. A percentage is null where the mean size is within the margin. Agreement between methods doesn't show that they're right.", "quantities": [{"quantity": "the peak stress, in GPa", "methods_and_checks": ["The ideal strength is the first peak of the true stress against the engineering strain, along a path that keeps the cell's periodicity and the symmetry that the load leaves. It is an upper bound for a crystal with no defects, and real ones usually fail far below it. Each functional followed its own path in VASP 6.6.1 (a patched build). On the cases calculated so far, the main method missed its check against published measurements, most of them taken from abstracts or at second hand: a crystal's lowest limit in shear differed from the stress at an indenter's first pop-in by 38% (1.9 GPa) at the median of 22 crystals, and was the higher in 12, and the order was right in 83% of the pairs whose measurements differ by over 30%."], "members": [{"member": "bcc Fe", "note": "The functionals can differ widely in Fe. In tension along [1 0 0], PBEsol's peak is over 80% higher than r²SCAN's and RPBE's.", "PBEsol": 11.0, "r2SCAN": 6.48, "RPBE": 6.85}, {"member": "bcc Nb", "note": "In r²SCAN the path becomes unstable at about 5.3% strain and 2.66 GPa, which is 29% of its highest stress, by a long elastic wave that runs along about (-0.8, 0, 0.6) in x, y and z and moves the atoms along (0, 1, 0). Beyond that the crystal would leave this path. It may fail there, or turn into a less symmetric form that carries more, which wasn't followed.", "r2SCAN": 9.15, "PBEsol": 9.64, "RPBE": 8.71}, {"member": "bcc Mo", "r2SCAN": 19.3, "PBEsol": 18.7, "RPBE": 17.0}, {"member": "bcc Ta", "note": "The functionals peak at very different strains, so they may not fail in the same way.", "r2SCAN": 4.72}, {"member": "bcc W", "r2SCAN": 20.6, "PBEsol": 19.6, "RPBE": 17.9}]}, {"quantity": "the strain at the peak, in per cent", "methods_and_checks": ["The ideal strength is the first peak of the true stress against the engineering strain, along a path that keeps the cell's periodicity and the symmetry that the load leaves. It is an upper bound for a crystal with no defects, and real ones usually fail far below it. Each functional followed its own path in VASP 6.6.1 (a patched build). On the cases calculated so far, the main method missed its check against published measurements, most of them taken from abstracts or at second hand: a crystal's lowest limit in shear differed from the stress at an indenter's first pop-in by 38% (1.9 GPa) at the median of 22 crystals, and was the higher in 12, and the order was right in 83% of the pairs whose measurements differ by over 30%."], "members": [{"member": "bcc Fe", "note": "The functionals can differ widely in Fe. In tension along [1 0 0], PBEsol's peak is over 80% higher than r²SCAN's and RPBE's.", "PBEsol": 21.0, "r2SCAN": 24.5, "RPBE": 15.8}, {"member": "bcc Nb", "note": "In r²SCAN the path becomes unstable at about 5.3% strain and 2.66 GPa, which is 29% of its highest stress, by a long elastic wave that runs along about (-0.8, 0, 0.6) in x, y and z and moves the atoms along (0, 1, 0). Beyond that the crystal would leave this path. It may fail there, or turn into a less symmetric form that carries more, which wasn't followed.", "r2SCAN": 21.0, "PBEsol": 20.0, "RPBE": 21.0}, {"member": "bcc Mo", "r2SCAN": 15.8, "PBEsol": 16.0, "RPBE": 15.9}, {"member": "bcc Ta", "note": "The functionals peak at very different strains, so they may not fail in the same way."}, {"member": "bcc W", "r2SCAN": 15.8, "PBEsol": 16.5, "RPBE": 15.8}]}]}